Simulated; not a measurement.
{"series": "Light impurities in Ti₂N, at N vacancies", "what_changes": "the guest", "about": "These values are gathered from the members' own records, and the series may have further members that aren't given here. A pair of members is compared in the methods that have both. The methods disagree on it if two put it in opposite orders, each by more than any stated margin, and it's otherwise too close to tell if one is within that margin. Signs are counted likewise. A percentage is null where the mean size is within the margin. Agreement between methods doesn't show that they're right.", "quantities": [{"quantity": "the static solution energy from the guest's element, with the removed atom going to its own pure element, in eV", "methods_and_checks": ["Calculated in VASP, in an ideal crystal, at r²SCAN's structures, which began from learned potentials' searches. The other methods are single points. We found no sound measurement for this sort of guest and host, so these values are unchecked."], "members": [{"member": "H", "note": "The guest's element is taken as H₂ gas.", "r²SCAN": 3.66, "r²SCAN+rVV10": 3.78, "PBEsol": 3.7, "RPBE": 3.13}, {"member": "He", "note": "The guest's element is taken as He gas.", "r²SCAN": 7.24, "r²SCAN+rVV10": 7.38, "PBEsol": 7.22, "RPBE": 6.64}, {"member": "B", "note": "The guest's element is taken as α-rhombohedral B.", "r²SCAN": 3.13, "r²SCAN+rVV10": 3.3, "PBEsol": 3.41, "RPBE": 2.48}, {"member": "C", "note": "The guest's element is taken as diamond, which is not its standard state. This crystal has empty places, and in the lowest interstitial at least one of its atoms has left its own site, which may take a high barrier. By the quicker settings, the guest in the undisturbed crystal lies about 0.1 eV higher, and would have a higher solution energy, a stronger binding to vacancies and perhaps a lower barrier, by up to that much. Its own record lists a doubt.", "r²SCAN": 1.92, "r²SCAN+rVV10": 2.07, "PBEsol": 2.18, "RPBE": 1.38}, {"member": "O", "note": "The guest's element is taken as O₂ gas.", "r²SCAN": -1.49, "r²SCAN+rVV10": -1.48, "PBEsol": -1.39, "RPBE": -1.39}, {"member": "F", "note": "The guest's element is taken as F₂ gas.", "r²SCAN": 0.91, "r²SCAN+rVV10": 0.96, "PBEsol": 1.25, "RPBE": 0.97}, {"member": "P", "note": "The guest's element is taken as P₂ gas, which is not its standard state. This crystal has empty places, and in the lowest interstitial at least one of its atoms has left its own site, which may take a high barrier. The values assume that such an atom stays near, though it may go off altogether and leave the guest with a vacancy. By the quicker settings, the guest in the undisturbed crystal lies about 0.6 eV higher, and would have a higher solution energy, a stronger binding to vacancies and perhaps a lower barrier, by up to that much. Its own record lists a doubt.", "r²SCAN": 2.21, "r²SCAN+rVV10": 2.22, "PBEsol": 2.2, "RPBE": 1.9}, {"member": "S", "note": "The guest's element is taken as S₂ gas, which is not its standard state. This crystal has empty places, and in the lowest interstitial at least one of its atoms has left its own site, which may take a high barrier. The values assume that such an atom stays near, though it may go off altogether and leave the guest with a vacancy. By the quicker settings, the guest in the undisturbed crystal lies about 0.6 eV higher, and would have a higher solution energy, a stronger binding to vacancies and perhaps a lower barrier, by up to that much. Its own record lists a doubt.", "r²SCAN": 1.82, "r²SCAN+rVV10": 1.81, "PBEsol": 1.67, "RPBE": 1.57}, {"member": "Cl", "note": "The guest's element is taken as Cl₂ gas. This crystal has empty places, and in the lowest interstitial at least one of its atoms has left its own site, which may take a high barrier. The values assume that such an atom stays near, though it may go off altogether and leave the guest with a vacancy. By the quicker settings, the guest in the undisturbed crystal lies about 0.1 eV higher, and would have a higher solution energy, a stronger binding to vacancies and perhaps a lower barrier, by up to that much. Its own record lists a doubt.", "r²SCAN": 4.15, "r²SCAN+rVV10": 4.13, "PBEsol": 3.99, "RPBE": 4.0}, {"member": "Ar", "note": "The guest's element is taken as Ar gas.", "r²SCAN": 11.47, "r²SCAN+rVV10": 11.44, "PBEsol": 10.96, "RPBE": 11.19}, {"member": "Br", "note": "The guest's element is taken as Br₂ gas, which is not its standard state.", "r²SCAN": 6.53, "r²SCAN+rVV10": 6.52, "PBEsol": 6.26, "RPBE": 6.2}, {"member": "I", "note": "The guest's element is taken as I₂ gas, which is not its standard state. This crystal has empty places, and in the lowest interstitial at least one of its atoms has left its own site, which may take a high barrier. The values assume that such an atom stays near, though it may go off altogether and leave the guest with a vacancy. By the quicker settings, the guest in the undisturbed crystal lies about 0.2 eV higher, and would have a higher solution energy, a stronger binding to vacancies and perhaps a lower barrier, by up to that much. That vacancy isn't a plain one: with the guest a host atom leaves its site. Its own record lists a doubt.", "r²SCAN": 10.15, "r²SCAN+rVV10": 10.05, "PBEsol": 9.65, "RPBE": 9.51}], "agreement": {"margin": 0.03, "all methods": {"on_each_member's_sign": {"agree": 12, "disagree": 0}, "on_each_pair's_order": {"agree": 64, "disagree": 1, "too_close_to_tell": 1}}, "r²SCAN+rVV10 against r²SCAN": {"on_each_member's_sign": {"agree": 12, "disagree": 0}, "on_each_pair's_order": {"agree": 66, "disagree": 0}, "mean_difference": 0.04, "mean_absolute_difference_as_percent_of_the_mean_size": 1.5, "mean_absolute_difference_in_changes_between_members_as_percent_of_their_mean_size": 2.2}, "PBEsol against r²SCAN": {"on_each_member's_sign": {"agree": 12, "disagree": 0}, "on_each_pair's_order": {"agree": 65, "disagree": 0, "too_close_to_tell": 1}, "mean_difference": -0.05, "mean_absolute_difference_as_percent_of_the_mean_size": 4.8, "mean_absolute_difference_in_changes_between_members_as_percent_of_their_mean_size": 7.5}, "RPBE against r²SCAN": {"on_each_member's_sign": {"agree": 12, "disagree": 0}, "on_each_pair's_order": {"agree": 65, "disagree": 1}, "mean_difference": -0.343, "mean_absolute_difference_as_percent_of_the_mean_size": 8.1, "mean_absolute_difference_in_changes_between_members_as_percent_of_their_mean_size": 6.8}}}, {"quantity": "the static binding energy of an interstitial guest to the vacancy, positive where they attract, in eV", "methods_and_checks": ["Calculated in VASP, in an ideal crystal, at r²SCAN's structures, which began from learned potentials' searches. The other methods are single points. We found no sound measurement for this sort of guest and host, so these values are unchecked."], "members": [{"member": "H", "r²SCAN": 0.38, "r²SCAN+rVV10": 0.38, "PBEsol": 0.36, "RPBE": 0.33}, {"member": "He", "r²SCAN": 0.4, "r²SCAN+rVV10": 0.4, "PBEsol": 0.39, "RPBE": 0.35}, {"member": "B", "r²SCAN": 1.94, "r²SCAN+rVV10": 1.92, "PBEsol": 1.85, "RPBE": 1.85}, {"member": "C", "note": "This crystal has empty places, and in the lowest interstitial at least one of its atoms has left its own site, which may take a high barrier. By the quicker settings, the guest in the undisturbed crystal lies about 0.1 eV higher, and would have a higher solution energy, a stronger binding to vacancies and perhaps a lower barrier, by up to that much. Its own record lists a doubt.", "r²SCAN": 2.01, "r²SCAN+rVV10": 2.02, "PBEsol": 2.1, "RPBE": 1.96}, {"member": "O", "r²SCAN": 1.69, "r²SCAN+rVV10": 1.7, "PBEsol": 1.86, "RPBE": 1.66}, {"member": "F", "r²SCAN": 0.73, "r²SCAN+rVV10": 0.74, "PBEsol": 0.95, "RPBE": 0.72}, {"member": "P", "note": "This crystal has empty places, and in the lowest interstitial at least one of its atoms has left its own site, which may take a high barrier. The values assume that such an atom stays near, though it may go off altogether and leave the guest with a vacancy. By the quicker settings, the guest in the undisturbed crystal lies about 0.6 eV higher, and would have a higher solution energy, a stronger binding to vacancies and perhaps a lower barrier, by up to that much. Its own record lists a doubt.", "r²SCAN": 1.94, "r²SCAN+rVV10": 1.94, "PBEsol": 2.02, "RPBE": 1.89}, {"member": "S", "note": "This crystal has empty places, and in the lowest interstitial at least one of its atoms has left its own site, which may take a high barrier. The values assume that such an atom stays near, though it may go off altogether and leave the guest with a vacancy. By the quicker settings, the guest in the undisturbed crystal lies about 0.6 eV higher, and would have a higher solution energy, a stronger binding to vacancies and perhaps a lower barrier, by up to that much. Its own record lists a doubt.", "r²SCAN": 1.93, "r²SCAN+rVV10": 1.94, "PBEsol": 2.02, "RPBE": 1.88}, {"member": "Cl", "note": "This crystal has empty places, and in the lowest interstitial at least one of its atoms has left its own site, which may take a high barrier. The values assume that such an atom stays near, though it may go off altogether and leave the guest with a vacancy. By the quicker settings, the guest in the undisturbed crystal lies about 0.1 eV higher, and would have a higher solution energy, a stronger binding to vacancies and perhaps a lower barrier, by up to that much. Its own record lists a doubt.", "r²SCAN": 1.91, "r²SCAN+rVV10": 1.92, "PBEsol": 2.01, "RPBE": 1.86}, {"member": "Ar", "r²SCAN": 1.11, "r²SCAN+rVV10": 1.1, "PBEsol": 1.41, "RPBE": 1.02}, {"member": "Br", "r²SCAN": 1.85, "r²SCAN+rVV10": 1.8, "PBEsol": 1.96, "RPBE": 1.81}, {"member": "I", "note": "This crystal has empty places, and in the lowest interstitial at least one of its atoms has left its own site, which may take a high barrier. The values assume that such an atom stays near, though it may go off altogether and leave the guest with a vacancy. By the quicker settings, the guest in the undisturbed crystal lies about 0.2 eV higher, and would have a higher solution energy, a stronger binding to vacancies and perhaps a lower barrier, by up to that much. That vacancy isn't a plain one: with the guest a host atom leaves its site. Its own record lists a doubt.", "r²SCAN": 1.2, "r²SCAN+rVV10": 1.21, "PBEsol": 1.32, "RPBE": 1.19}], "agreement": {"margin": 0.03, "all methods": {"on_each_member's_sign": {"agree": 12, "disagree": 0}, "on_each_pair's_order": {"agree": 56, "disagree": 2, "too_close_to_tell": 8}}, "r²SCAN+rVV10 against r²SCAN": {"on_each_member's_sign": {"agree": 12, "disagree": 0}, "on_each_pair's_order": {"agree": 59, "disagree": 0, "too_close_to_tell": 7}, "mean_difference": -0.00167, "mean_absolute_difference_as_percent_of_the_mean_size": 0.8, "mean_absolute_difference_in_changes_between_members_as_percent_of_their_mean_size": 2.5}, "PBEsol against r²SCAN": {"on_each_member's_sign": {"agree": 12, "disagree": 0}, "on_each_pair's_order": {"agree": 56, "disagree": 2, "too_close_to_tell": 8}, "mean_difference": 0.0967, "mean_absolute_difference_as_percent_of_the_mean_size": 8.2, "mean_absolute_difference_in_changes_between_members_as_percent_of_their_mean_size": 17.1}, "RPBE against r²SCAN": {"on_each_member's_sign": {"agree": 12, "disagree": 0}, "on_each_pair's_order": {"agree": 59, "disagree": 0, "too_close_to_tell": 7}, "mean_difference": -0.0475, "mean_absolute_difference_as_percent_of_the_mean_size": 3.3, "mean_absolute_difference_in_changes_between_members_as_percent_of_their_mean_size": 3.8}}}]}